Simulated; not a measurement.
{"formula": "Gd4Ru6O19", "space_group": "I23", "property": "Bader charges", "method": {"name": "r²SCAN, with Bader's analysis of the density", "program": "our DFT code", "known_error": "In our tests on over 100 crystals, our DFT code's and VASP's mean charges of an element differed by 0.01 e in the median, and by about 0.3 e at most, in perchlorates, where our DFT code's match a calculation with all the electrons."}, "notes": ["Sites are numbered by element in the order of the structure's list, and are given only where an element's atoms differ by 0.05 e or more.", "A Bader charge is not an oxidation state: in a salt it's usually smaller, and in an alloy it also counts how the atoms share the space.", "Our own script averages the atoms' charges, and gives any maximum of the density on a bond between two like atoms of a non-metal or metalloid to those atoms.", "Electrons between the atoms, as in an electride, count as an atom's unless the density has a maximum there.", "The remaining notes are on the crystal's structure and ground state.", "Without a U, r²SCAN can turn an insulating oxide or halide with moments into a metal.", "r²SCAN can give a metal moments that are too large, or that the real one lacks, and can choose the wrong order."], "caution": "The crystal's structure or ground state is in some doubt; see the notes after the results.", "values": {"mean_charges_e": {"Gd": 2.25, "Ru": 1.87, "O": -1.06}, "charges_of_unlike_sites_e": {"O1": -1.36, "O2": -1.05, "O3": -1.05}, "mean_basin_volumes_Å3": {"Gd": 14.6, "Ru": 9.7, "O": 11.7}}, "structure": {"cell": {"a": 8.782}, "sites": [["Gd", "8c", 0.1578, 0.1578, 0.1578], ["Ru", "12e", 0.3627, 0.5, 0], ["O", "2a", 0, 0, 0], ["O", "12d", 0.3202, 0, 0], ["O", "24f", -0.0398, 0.3367, 0.2823]], "relaxed_in": "r²SCAN", "starting_structure": "a guess, made by putting other elements into another crystal's structure, and relaxing or resizing it with learned potentials"}, "ground_state": {"method": "r²SCAN", "program": "our DFT code", "energy_above_hull_meV_per_atom": 80, "magnetic_order": "ferromagnetic", "kind_of_order_is_decided_in_this_method": false}, "notes_on_the_results": {"notes": ["The remaining notes are on the crystal's structure and ground state.", "The crystal's relaxation moved far from the starting structure.", "The magnetic order is undecided, since the lowest states are too close to rank with confidence.", "The ground state leaves out spin–orbit coupling, which is strong on Ru, and can change or remove the moments, and with them the order and any gap."]}, "run_times": {"this_property": ["Our DFT code, r²SCAN single point with Bader charges (29 atoms, 256 k-points, spin-polarised): 4.8 min on 16 vCPUs (AMD EPYC)."]}}